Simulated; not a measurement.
{"series": "Substitutional Ag at the 1/2⟨111⟩ edge dislocation in bcc elements", "what_changes": "the host", "about": "These values are gathered from the members' own records, and the series may have further members that aren't given here. A pair of members is compared in the methods that have both. The methods disagree on it if two put it in opposite orders, each by more than any stated margin, and it's otherwise too close to tell if one is within that margin. Signs are counted likewise. A percentage is null where the mean size is within the margin. Agreement between methods doesn't show that they're right.", "quantities": [{"quantity": "the binding energy at the best place found, in eV (positive for attraction)", "methods_and_checks": ["Plane-wave PAW DFT, on periodic arrays of dislocations 1 to 4 nm apart. PBEsol relaxed the structures, or RPBE those of Fe, Co and Ni, and the other methods are single points. This kind of calculation narrowly missed its check against measurements. r²SCAN gave 9 of 13 bindings within a factor of 1.5 (median error 18%), while H in Al, N in Fe, O in Ta and Ag in Al were 36 to 70% too weak. Differences between like cases had 13 of 16 signs right, but a median error of 53%, where 50% was allowed. That covers only the hosts Al, Fe, Ni, Cu, Ag, Ta and W."], "members": [{"member": "Nb", "PBEsol": 0.07, "r²SCAN": 0.06, "RPBE": 0.05}, {"member": "Mo", "PBEsol": 0.96, "r²SCAN": 1.02, "RPBE": 1.01}, {"member": "Ta", "PBEsol": 0.17, "r²SCAN": 0.18, "RPBE": 0.15}, {"member": "W", "PBEsol": 1.23, "r²SCAN": 1.39, "RPBE": 1.31}], "agreement": {"margin": 0.03, "all methods": {"on_each_member's_sign": {"agree": 4, "disagree": 0}, "on_each_pair's_order": {"agree": 6, "disagree": 0}}, "r²SCAN against PBEsol": {"on_each_member's_sign": {"agree": 4, "disagree": 0}, "on_each_pair's_order": {"agree": 6, "disagree": 0}, "mean_difference": 0.055, "mean_absolute_difference_as_percent_of_the_mean_size": 9.9, "mean_absolute_difference_in_changes_between_members_as_percent_of_their_mean_size": 13.1}, "RPBE against PBEsol": {"on_each_member's_sign": {"agree": 4, "disagree": 0}, "on_each_pair's_order": {"agree": 6, "disagree": 0}, "mean_difference": 0.0225, "mean_absolute_difference_as_percent_of_the_mean_size": 7.0, "mean_absolute_difference_in_changes_between_members_as_percent_of_their_mean_size": 8.7}}}]}